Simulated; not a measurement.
{"material": "P-4m2 AlInP₂(100) [zincblende (110)] on P2₁3 RuSi(110)", "family": "junctions of semiconductors and insulators", "design": {"substrate": "RuSi", "film": "AlInP2", "fit": 1}, "method": "One abrupt interface between two stoichiometric slabs in vacuum, at 0 K, with the film strained to the substrate. Indices are on the axes of each space group's standard setting. Each crystal was relaxed beforehand in r²SCAN+rVV10 in VASP. The learned potential PET-MAD ranked its faces and endings, and with D3 chose the arrangement, and but for magnetic metals and some other magnets set the film's thinning and inner displacements and each slab's far face, which DFT holds as they are. r²SCAN+rVV10 in our DFT code (PAW, 480 eV, dipole correction) relaxed up to 6 Å on each side of the interface, and the same atoms of each slab alone, for up to three pairs of endings. The values are those of the pair with the highest work of separation less the cost of its two cuts, which is the potential's less what the bare slabs gain in DFT. Band edges are those of the unstrained bulk crystals in HSE06, plus any spin–orbit shift from r²SCAN in VASP, lined up by the atoms' potentials in each slab's middle, and followed to the interface along any field there.", "check_against_measurements": {"summary": "The valence offsets were compared with published measurements on 103 pairs, whatever face was measured, and the conduction offsets on 40, many of them derived from measured gaps. They were 0.91 and 0.93 eV off (root mean square). Half of the valence offsets were within 0.38 eV, but 19 missed by over 1 eV, and the worst by 3.9 eV. Sorted afterwards, those with a face that is said to be made neutral by a partly filled plane, or with a warning of a field, did no better than predicting no change, and those with a gap of over 6 eV were about 1.2 eV off. The work and the dipole are unchecked. About a fifth of the library was added after this comparison: most of its magnets, ordered alloys and semimetals, every crystal of over 24 atoms, and those with Pr, Nd or a noble gas.", "properties": {"valence offset": {"bar": "missed, with a mean error in a change of 0.92 eV, against a bar of 0.35 and 1.76 for predicting no change", "least_change_taken_as_resolved": "0.95 eV"}, "conduction offset": {"bar": "missed, with a mean error in a change of 0.70 eV, against a bar of 0.35 and 1.42 for predicting no change", "least_change_taken_as_resolved": "0.95 eV"}}}, "warnings": ["Under this face, AlInP₂'s ordered cell has planes with unlike shares of In and Al, where a random alloy's are alike. So its bare levels and the values belong to this ordering and ending, and needn't be the alloy's.", "AlInP₂ is a small ordered cell, which stands for a crystal whose mixed atoms are usually disordered. Its gap and band edges may differ from a random one's by a few tenths of an eV.", "Nothing tests how far the two crystals would react in time, or whether this interface could be grown. Other faces, endings or oxygen contents can give very different values."], "caution": "Some of these results are doubtful; see the notes after them.", "substrate": {"formula": "RuSi", "space_group": "P2_13", "lattice_lengths_A": [4.701, 4.701, 4.701], "face": "(110)", "cells_in_the_ending": 1, "outer_planes_before_relaxing": "Si, RuSi at 0.6 Å, Ru₂ at 1.4 Å, RuSi at 2.2 Å", "on_the_relaxed_bare_face": "each element's outermost atom lies at a depth of 0.0 Å for Si and 0.5 Å for Ru", "hse06_gap_eV": 0.7, "r2scan_rvv10_gap_without_spin_orbit_coupling_eV": 0.3, "spin_orbit_coupling_included": true, "bare_ionisation_energy_eV": 5.52, "bare_electron_affinity_eV": 4.82}, "film": {"formula": "AlInP2", "space_group": "P-4m2", "lattice_lengths_A": [4.0, 4.0, 5.688], "face": "(100)", "cells_in_the_ending": 1, "outer_planes_before_relaxing": "AlP, InP at 2.0 Å", "on_the_relaxed_bare_face": "each element's outermost atom lies at a depth of 0.0 Å for P, 0.7 Å for Al and 2.2 Å for In", "note": "The lattice lengths are the unstrained crystal's, and the bare levels the strained film's.", "hse06_gap_eV": 2.19, "r2scan_rvv10_gap_without_spin_orbit_coupling_eV": 1.84, "spin_orbit_coupling_included": true, "bare_ionisation_energy_eV": 5.78, "bare_electron_affinity_eV": 3.6}, "fit": "3 cells of AlInP₂(100) on 2 of RuSi(110), with [011] along [1-10], in 62.5 Å² and 172 atoms; the film is strained by −4.0% and −4.6% in the plane and +3.5% along its normal", "values": {"valence_offset_eV": -0.89, "conduction_offset_eV": 0.61, "work_of_separation_J_per_m2": 2.07, "shortest_distance_across_A": 2.15, "interface_dipole_eV": -0.62, "alignment": "straddling (type I), with the lower conduction edge in RuSi and the higher valence edge in RuSi"}, "standard_errors": {"work_of_separation_J_per_m2": 0.05, "valence_offset_eV": 0.05, "conduction_offset_eV": 0.05, "interface_dipole_eV": 0.15, "shortest_distance_across_A": 0.09}, "definitions": {"valence_offset_eV": "The film's valence edge less the substrate's.", "conduction_offset_eV": "The film's conduction edge less the substrate's.", "work_of_separation_J_per_m2": "The energy to part the interface into two relaxed slabs, with the film still strained.", "shortest_distance_across_A": "The shortest distance between an atom of the substrate and one of the film.", "interface_dipole_eV": "How far joining raises the film's levels against the substrate's, from where a common vacuum level puts them.", "standard_errors": "Rough allowances for tied endings, a field in a slab, charge in r²SCAN's bands or a semimetal's gap on the k-mesh. They aren't statistical, and leave out the method's own error."}, "search": ["the learned potential PET-MAD, with D3's dispersion, relaxed 64 placings of 2 pairs of endings, and has a work of separation of 2.21 J/m² for this one", "RuSi ends, before relaxing and in one cell of its face, in Si, RuSi at 0.6 Å, Ru₂ at 1.4 Å, RuSi at 2.2 Å", "AlInP₂ ends, before relaxing and in one cell of its face, in AlP, InP at 2.0 Å", "AlInP₂'s indices are on its ordered cell's axes, and its (100) is the (110) face of its parent zincblende"], "other_endings": ["in the same DFT with AlInP₂ ending in InP, AlP at 2.0 Å, which ranks 0.09 J/m² behind: valence offset −0.99 eV, conduction offset +0.50 eV, dipole −0.92 eV and work of separation 1.97 J/m², with a bare ionisation energy of 5.59 eV for AlInP₂ and P–Si nearest across (its joined cell's furthest atom, of P, moved 1.67 Å; less sure, for next to no gap in the joined cell, states deep in a bare slab's gap and a rearranged joined cell)", "another pair of endings ties with the first, in this ranking or in the potential's alone, so its values could have come first"], "bonding": "shortest distance across 2.15 Å (P–Si, the film's atom first); contacts within 1.17 times their covalent radii and 0.7 Å of both atoms' shortest: P–Si 4.8 per nm² at 2.15–2.48 Å, Al–Ru 9.6 per nm² at 2.40–2.83 Å, P–Ru 6.4 per nm² at 2.46–2.55 Å, Al–Si 4.8 per nm² at 2.59–2.70 Å", "structure": {"cell_A": [[0.0, 6.648, 0.0], [-9.402, 0.0, 0.0], [0.0, 0.0, 56.0]], "symbols": "Si Ru Si Ru Ru Ru Si Si Si Ru Si Ru Ru Ru Si Si Si Ru Si Ru Ru Ru Si Si Si Ru Si Ru Ru Ru Si Si Si Ru Si Ru Ru Ru Si Si Si Ru Si Ru Ru Ru Si Si Si Ru Si Ru Ru Ru Si Si Si Ru Si Ru Ru Ru Si Si Si Ru Si Ru Ru Ru Si Si Si Ru Si Ru Ru Ru Si Si Si Ru Si Ru Ru Ru Si Si Si Ru Si Ru Ru Ru Si Si Si Ru Si Ru Ru Ru Si Si Si Ru Si Ru Ru Ru Si Si In P Al P In P Al P In P Al P In P Al P In P Al P In P Al P In P Al P In P Al P In P Al P In P Al P In P Al P In P Al P In P Al P In P Al P In P Al P", "substrate_atoms": 112, "positions_from_the_learned_potential_A": [[-1.86, 3.23, 6.74], [-4.18, 2.63, 7.27], [-2.81, 0.64, 7.41], [-0.48, 0.1, 8.01], [-2.8, 5.0, 8.14], [-1.78, 2.42, 8.95], [-0.39, 4.45, 8.68], [-4.26, 1.73, 9.48], [-1.91, 6.61, 9.93], [-4.16, 5.86, 10.52], [-2.75, 3.95, 10.52], [-0.56, 3.34, 11.34], [-2.9, 1.66, 11.41], [-1.79, 5.78, 12.18], [-0.41, 1.08, 12.18], [-4.29, 4.99, 12.77], [-1.94, 3.32, 13.26], [-4.14, 2.53, 13.85], [-2.76, 0.58, 13.85], [-0.56, 0.0, 14.64], [-2.92, 4.99, 14.71], [-1.79, 2.46, 15.51], [-0.41, 4.4, 15.51], [-4.29, 1.66, 16.09], [-1.94, 0.0, 16.59], [-4.14, 5.85, 17.17], [-2.76, 3.91, 17.17], [-0.56, 3.32, 17.97], [-2.92, 1.66, 18.03], [-1.79, 5.78, 18.83], [-0.41, 1.08, 18.83], [-4.29, 4.99, 19.42], [-1.94, 3.32, 19.91], [-4.14, 2.53, 20.49], [-2.76, 0.58, 20.49], [-0.56, 0.0, 21.29], [-2.92, 4.99, 21.36], [-1.79, 2.46, 22.16], [-0.41, 4.4, 22.16], [-4.29, 1.66, 22.74], [-1.94, 0.0, 23.23], [-4.14, 5.85, 23.82], [-2.76, 3.91, 23.82], [-0.58, 3.34, 24.57], [-2.9, 1.65, 24.65], [-1.82, 5.76, 25.51], [-0.46, 1.08, 25.43], [-4.21, 5.02, 26.1], [-1.88, 3.35, 26.6], [-4.06, 2.5, 27.08], [-2.76, 0.52, 27.26], [-0.49, 0.03, 27.91], [-2.89, 4.96, 28.2], [-1.75, 2.4, 28.96], [-0.43, 4.45, 28.69], [-4.47, 1.72, 29.19], [-6.56, 3.23, 6.74], [-8.88, 2.63, 7.27], [-7.51, 0.64, 7.41], [-5.18, 0.1, 8.01], [-7.5, 5.0, 8.14], [-6.48, 2.42, 8.95], [-5.09, 4.45, 8.68], [-8.96, 1.73, 9.48], [-6.61, 6.61, 9.93], [-8.86, 5.86, 10.52], [-7.45, 3.95, 10.52], [-5.26, 3.34, 11.34], [-7.6, 1.66, 11.41], [-6.49, 5.78, 12.18], [-5.11, 1.08, 12.18], [-8.99, 4.99, 12.77], [-6.64, 3.32, 13.26], [-8.84, 2.53, 13.85], [-7.46, 0.58, 13.85], [-5.27, 0.0, 14.64], [-7.62, 4.99, 14.71], [-6.49, 2.46, 15.51], [-5.11, 4.4, 15.51], [-8.99, 1.66, 16.09], [-6.64, 0.0, 16.59], [-8.84, 5.85, 17.17], [-7.46, 3.91, 17.17], [-5.27, 3.32, 17.97], [-7.62, 1.66, 18.03], [-6.49, 5.78, 18.83], [-5.11, 1.08, 18.83], [-8.99, 4.99, 19.42], [-6.64, 3.32, 19.91], [-8.84, 2.53, 20.49], [-7.46, 0.58, 20.49], [-5.27, 0.0, 21.29], [-7.62, 4.99, 21.36], [-6.49, 2.46, 22.16], [-5.11, 4.4, 22.16], [-8.99, 1.66, 22.74], [-6.64, 0.0, 23.23], [-8.84, 5.85, 23.82], [-7.46, 3.91, 23.82], [-5.23, 3.33, 24.6], [-7.62, 1.66, 24.69], [-6.47, 5.76, 25.45], [-5.1, 1.06, 25.45], [-8.99, 5.02, 26.06], [-6.71, 3.34, 26.43], [-8.94, 2.61, 27.05], [-7.52, 0.54, 27.1], [-5.32, 6.58, 27.99], [-7.55, 4.92, 28.03], [-6.59, 2.34, 28.57], [-5.14, 4.21, 28.5], [-8.81, 1.66, 29.21], [-4.53, 2.77, 48.66], [-3.76, 5.01, 49.26], [-4.29, 5.77, 47.07], [-3.48, 1.3, 46.99], [-4.3, 2.45, 44.91], [-3.64, 4.84, 44.96], [-4.29, 5.76, 42.87], [-3.47, 1.28, 42.87], [-4.29, 2.43, 40.81], [-3.63, 4.81, 40.81], [-4.29, 5.76, 38.74], [-3.47, 1.28, 38.74], [-4.29, 2.43, 36.67], [-3.63, 4.81, 36.67], [-4.35, 5.81, 34.64], [-3.44, 1.29, 34.64], [-4.31, 2.61, 32.73], [-3.67, 4.98, 32.56], [-4.02, 5.81, 30.31], [-3.11, 1.49, 30.83], [-7.66, 0.55, 48.66], [-6.89, 2.79, 49.26], [-7.43, 3.56, 47.07], [-6.61, 5.73, 46.99], [-7.43, 0.23, 44.91], [-6.77, 2.62, 44.96], [-7.42, 3.54, 42.87], [-6.6, 5.71, 42.87], [-7.42, 0.21, 40.81], [-6.76, 2.6, 40.81], [-7.42, 3.54, 38.74], [-6.6, 5.71, 38.74], [-7.42, 0.21, 36.67], [-6.76, 2.6, 36.67], [-7.41, 3.58, 34.62], [-6.66, 5.79, 34.51], [-7.36, 0.27, 32.29], [-6.77, 2.69, 32.55], [-7.4, 3.62, 30.44], [-6.47, 5.85, 30.12], [-1.39, 4.99, 48.66], [-0.63, 0.58, 49.26], [-1.16, 1.34, 47.07], [-0.34, 3.51, 46.99], [-1.16, 4.66, 44.91], [-0.5, 0.41, 44.96], [-1.15, 1.33, 42.87], [-0.34, 3.5, 42.87], [-1.16, 4.64, 40.81], [-0.49, 0.38, 40.81], [-1.15, 1.33, 38.74], [-0.34, 3.5, 38.74], [-1.16, 4.64, 36.67], [-0.49, 0.38, 36.67], [-1.12, 1.23, 34.53], [-0.31, 3.4, 34.67], [-1.23, 4.57, 32.72], [-0.45, 0.27, 32.39], [-1.39, 0.01, 30.15], [-0.4, 3.38, 30.68]], "relaxed_positions_A": [[-1.86, 3.23, 6.74], [-4.18, 2.63, 7.27], [-2.81, 0.64, 7.41], [-0.48, 0.1, 8.01], [-2.8, 5.0, 8.14], [-1.78, 2.42, 8.95], [-0.39, 4.45, 8.68], [-4.26, 1.73, 9.48], [-1.91, 6.61, 9.93], [-4.16, 5.86, 10.52], [-2.75, 3.95, 10.52], [-0.56, 3.34, 11.34], [-2.9, 1.66, 11.41], [-1.79, 5.78, 12.18], [-0.41, 1.08, 12.18], [-4.29, 4.99, 12.77], [-1.94, 3.32, 13.26], [-4.14, 2.53, 13.85], [-2.76, 0.58, 13.85], [-0.56, 0.0, 14.64], [-2.92, 4.99, 14.71], [-1.79, 2.46, 15.51], [-0.41, 4.4, 15.51], [-4.29, 1.66, 16.09], [-1.94, 0.0, 16.59], [-4.14, 5.85, 17.17], [-2.76, 3.91, 17.17], [-0.56, 3.32, 17.97], [-2.92, 1.66, 18.03], [-1.79, 5.78, 18.83], [-0.41, 1.08, 18.83], [-4.29, 4.99, 19.42], [-1.94, 3.32, 19.91], [-4.14, 2.53, 20.49], [-2.76, 0.58, 20.49], [-0.56, 0.0, 21.29], [-2.92, 4.99, 21.36], [-1.79, 2.46, 22.16], [-0.41, 4.4, 22.16], [-4.29, 1.66, 22.74], [-1.94, 0.0, 23.23], [-4.14, 5.85, 23.82], [-2.76, 3.91, 23.82], [-0.58, 3.35, 24.58], [-2.9, 1.65, 24.66], [-1.81, 5.78, 25.5], [-0.45, 1.08, 25.43], [-4.26, 5.01, 26.1], [-1.89, 3.33, 26.6], [-4.06, 2.48, 27.09], [-2.76, 0.52, 27.28], [-0.52, 0.04, 27.97], [-2.93, 4.93, 28.14], [-1.73, 2.43, 28.94], [-0.45, 4.47, 28.74], [-4.47, 1.73, 29.24], [-6.56, 3.23, 6.74], [-8.88, 2.63, 7.27], [-7.51, 0.64, 7.41], [-5.18, 0.1, 8.01], [-7.5, 5.0, 8.14], [-6.48, 2.42, 8.95], [-5.09, 4.45, 8.68], [-8.96, 1.73, 9.48], [-6.61, 6.61, 9.93], [-8.86, 5.86, 10.52], [-7.45, 3.95, 10.52], [-5.26, 3.34, 11.34], [-7.6, 1.66, 11.41], [-6.49, 5.78, 12.18], [-5.11, 1.08, 12.18], [-8.99, 4.99, 12.77], [-6.64, 3.32, 13.26], [-8.84, 2.53, 13.85], [-7.46, 0.58, 13.85], [-5.27, 0.0, 14.64], [-7.62, 4.99, 14.71], [-6.49, 2.46, 15.51], [-5.11, 4.4, 15.51], [-8.99, 1.66, 16.09], [-6.64, 0.0, 16.59], [-8.84, 5.85, 17.17], [-7.46, 3.91, 17.17], [-5.27, 3.32, 17.97], [-7.62, 1.66, 18.03], [-6.49, 5.78, 18.83], [-5.11, 1.08, 18.83], [-8.99, 4.99, 19.42], [-6.64, 3.32, 19.91], [-8.84, 2.53, 20.49], [-7.46, 0.58, 20.49], [-5.27, 0.0, 21.29], [-7.62, 4.99, 21.36], [-6.49, 2.46, 22.16], [-5.11, 4.4, 22.16], [-8.99, 1.66, 22.74], [-6.64, 0.0, 23.23], [-8.84, 5.85, 23.82], [-7.46, 3.91, 23.82], [-5.25, 3.32, 24.61], [-7.62, 1.66, 24.67], [-6.5, 5.78, 25.47], [-5.09, 1.05, 25.46], [-9.01, 5.01, 26.07], [-6.71, 3.35, 26.46], [-8.91, 2.55, 27.05], [-7.51, 0.54, 27.14], [-5.32, 6.58, 28.01], [-7.6, 4.94, 28.0], [-6.57, 2.37, 28.6], [-5.13, 4.21, 28.64], [-8.78, 1.7, 29.24], [-4.48, 2.83, 48.73], [-3.71, 5.07, 49.32], [-4.24, 5.83, 47.14], [-3.43, 1.36, 47.05], [-4.25, 2.51, 44.97], [-3.59, 4.9, 45.02], [-4.24, 5.82, 42.94], [-3.42, 1.34, 42.94], [-4.24, 2.49, 40.87], [-3.58, 4.87, 40.87], [-4.24, 5.82, 38.8], [-3.42, 1.34, 38.8], [-4.24, 2.49, 36.73], [-3.58, 4.87, 36.73], [-4.29, 5.86, 34.69], [-3.39, 1.35, 34.7], [-4.26, 2.64, 32.75], [-3.65, 5.03, 32.58], [-3.99, 5.82, 30.31], [-3.06, 1.5, 30.85], [-7.61, 0.61, 48.73], [-6.85, 2.85, 49.32], [-7.38, 3.62, 47.14], [-6.56, 5.79, 47.05], [-7.38, 0.29, 44.97], [-6.72, 2.68, 45.02], [-7.37, 3.6, 42.94], [-6.56, 5.77, 42.94], [-7.38, 0.27, 40.87], [-6.71, 2.66, 40.87], [-7.37, 3.6, 38.8], [-6.56, 5.77, 38.8], [-7.38, 0.27, 36.73], [-6.71, 2.66, 36.73], [-7.36, 3.64, 34.68], [-6.61, 5.84, 34.58], [-7.26, 0.3, 32.34], [-6.72, 2.73, 32.6], [-7.36, 3.62, 30.49], [-6.49, 5.88, 30.1], [-1.34, 5.05, 48.73], [-0.58, 0.64, 49.32], [-1.11, 1.4, 47.14], [-0.3, 3.57, 47.05], [-1.12, 4.72, 44.97], [-0.46, 0.47, 45.02], [-1.11, 1.39, 42.94], [-0.29, 3.56, 42.94], [-1.11, 4.7, 40.87], [-0.44, 0.44, 40.87], [-1.11, 1.39, 38.8], [-0.29, 3.56, 38.8], [-1.11, 4.7, 36.73], [-0.44, 0.44, 36.73], [-1.07, 1.29, 34.6], [-0.28, 3.46, 34.73], [-1.2, 4.64, 32.77], [-0.36, 0.33, 32.48], [-1.26, 0.11, 30.25], [-0.37, 3.42, 30.73]], "largest_force_eV_per_A": 0.057}, "notes_on_the_results": {"warnings": ["Alone, the slab of RuSi has states deep in its gap, as a face that isn't fully reconstructed does. Its bare levels, the dipole and the work may therefore be far from a real surface's, and so may the line-up where the crystals hardly bond.", "The joined cell has next to no gap in r²SCAN, so the offsets depend on how the states there are filled.", "The joined cell has rearranged, moving an atom of Al in AlInP₂ by 1.3 Å, and another search could end elsewhere."]}, "run_times": ["structure search with the learned potential PET-MAD and D3 (172 atoms): 317 s on 16 vCPUs (Intel Xeon).", "r²SCAN+rVV10 potentials and edges of a bulk crystal in our DFT code, 2 runs (4 to 8 atoms): 5 to 6 s each on 16 vCPUs (AMD EPYC).", "HSE06 band edges of a bulk crystal in our DFT code, 2 runs (4 to 8 atoms): 7 to 9 s each on 16 vCPUs (AMD EPYC).", "r²SCAN+rVV10 relaxation of a slab in our DFT code, 5 runs (60 to 172 atoms): 24 to 764 s each on 16 vCPUs (AMD EPYC).", "r²SCAN+rVV10 single point of a slab in our DFT code, 5 runs (60 to 172 atoms): 19 to 184 s each on 16 vCPUs (AMD EPYC)."]}